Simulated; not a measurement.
{"series": "The 180° wall on (10-10), the X wall, in crystals of the lithium niobate family on their own lattices", "what_changes": "the crystal", "about": "These values are gathered from the members' own records, and the series may have further members that aren't given here. A pair of members is compared in the methods that have both. The methods disagree on it if two put it in opposite orders, each by more than any stated margin, and it's otherwise too close to tell if one is within that margin. Signs are counted likewise. A percentage is null where the mean size is within the margin. Agreement between methods doesn't show that they're right.", "quantities": [{"quantity": "the wall's energy, in mJ/m²", "methods_and_checks": ["Plane-wave PAW DFT at 0 K in the DFT code. r²SCAN+rVV10, r²SCAN and PBEsol each have their own structures, and the LDA and HSE06 are single points on the first's, scaled to their own lattices. No directly measured wall energy was found to check these against."], "members": [{"member": "LiNbO₃", "note": "In r²SCAN+rVV10: The cell's two walls aren't alike, so the energy rests on their mean, while the step is one's.", "r²SCAN+rVV10": 195.4, "r²SCAN": 197.7, "PBEsol": 162.3, "LDA": 136.2, "HSE06": 201.5}, {"member": "LiTaO₃", "note": "In r²SCAN+rVV10: The cell's two walls aren't alike, so the energy rests on their mean, while the step is one's.", "r²SCAN+rVV10": 93.7, "r²SCAN": 91.8, "PBEsol": 77.0, "LDA": 74.0, "HSE06": 83.9}], "agreement": {"margin": 2.0, "all methods": {"on_each_member's_sign": {"agree": 2, "disagree": 0}, "on_each_pair's_order": {"agree": 1, "disagree": 0}}, "r²SCAN against r²SCAN+rVV10": {"on_each_member's_sign": {"agree": 2, "disagree": 0}, "on_each_pair's_order": {"agree": 1, "disagree": 0}, "mean_difference": 0.2, "mean_absolute_difference_as_percent_of_the_mean_size": 1.5, "mean_absolute_difference_in_changes_between_members_as_percent_of_their_mean_size": 4.1}, "PBEsol against r²SCAN+rVV10": {"on_each_member's_sign": {"agree": 2, "disagree": 0}, "on_each_pair's_order": {"agree": 1, "disagree": 0}, "mean_difference": -24.9, "mean_absolute_difference_as_percent_of_the_mean_size": 17.2, "mean_absolute_difference_in_changes_between_members_as_percent_of_their_mean_size": 16.1}, "LDA against r²SCAN+rVV10": {"on_each_member's_sign": {"agree": 2, "disagree": 0}, "on_each_pair's_order": {"agree": 1, "disagree": 0}, "mean_difference": -39.5, "mean_absolute_difference_as_percent_of_the_mean_size": 27.3, "mean_absolute_difference_in_changes_between_members_as_percent_of_their_mean_size": 38.8}, "HSE06 against r²SCAN+rVV10": {"on_each_member's_sign": {"agree": 2, "disagree": 0}, "on_each_pair's_order": {"agree": 1, "disagree": 0}, "mean_difference": -1.85, "mean_absolute_difference_as_percent_of_the_mean_size": 5.5, "mean_absolute_difference_in_changes_between_members_as_percent_of_their_mean_size": 15.6}}}, {"quantity": "the barrier to one step of the whole wall, in mJ/m²", "methods_and_checks": ["Plane-wave PAW DFT at 0 K in the DFT code. r²SCAN+rVV10, r²SCAN and PBEsol each have their own structures, and the LDA and HSE06 are single points on the first's, scaled to their own lattices. These barriers are for a periodic cell, and none has been checked against a measurement. In AlN eight defects' effects on one changed by 100% of their mean size, on average, in a cell of twice the area."], "members": [{"member": "LiNbO₃", "note": "In r²SCAN+rVV10: The cell's two walls aren't alike, so the energy rests on their mean, while the step is one's.", "r²SCAN+rVV10": 23.0, "r²SCAN": 21.8, "PBEsol": 18.8, "LDA": 19.4, "HSE06": 20.5}, {"member": "LiTaO₃", "note": "In r²SCAN+rVV10: The cell's two walls aren't alike, so the energy rests on their mean, while the step is one's.", "r²SCAN+rVV10": 14.6, "r²SCAN": 13.0, "PBEsol": 11.9, "LDA": 14.5, "HSE06": 10.9}], "agreement": {"margin": 2.0, "all methods": {"on_each_member's_sign": {"agree": 2, "disagree": 0}, "on_each_pair's_order": {"agree": 1, "disagree": 0}}, "r²SCAN against r²SCAN+rVV10": {"on_each_member's_sign": {"agree": 2, "disagree": 0}, "on_each_pair's_order": {"agree": 1, "disagree": 0}, "mean_difference": -1.4, "mean_absolute_difference_as_percent_of_the_mean_size": 7.4, "mean_absolute_difference_in_changes_between_members_as_percent_of_their_mean_size": 4.8}, "PBEsol against r²SCAN+rVV10": {"on_each_member's_sign": {"agree": 2, "disagree": 0}, "on_each_pair's_order": {"agree": 1, "disagree": 0}, "mean_difference": -3.45, "mean_absolute_difference_as_percent_of_the_mean_size": 18.4, "mean_absolute_difference_in_changes_between_members_as_percent_of_their_mean_size": 17.9}, "LDA against r²SCAN+rVV10": {"on_each_member's_sign": {"agree": 2, "disagree": 0}, "on_each_pair's_order": {"agree": 1, "disagree": 0}, "mean_difference": -1.85, "mean_absolute_difference_as_percent_of_the_mean_size": 9.8, "mean_absolute_difference_in_changes_between_members_as_percent_of_their_mean_size": 41.7}, "HSE06 against r²SCAN+rVV10": {"on_each_member's_sign": {"agree": 2, "disagree": 0}, "on_each_pair's_order": {"agree": 1, "disagree": 0}, "mean_difference": -3.1, "mean_absolute_difference_as_percent_of_the_mean_size": 16.5, "mean_absolute_difference_in_changes_between_members_as_percent_of_their_mean_size": 14.3}}}]}